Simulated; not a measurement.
{"subject": "Diffusion of S along the coincidence interface of Rh(111) with Si-terminated 3C-SiC(111)", "series": ["Solutes and the host's own atoms diffusing along the coincidence interface of Rh(111) with Si-terminated 3C-SiC(111), in which the moving element changes", "Diffusion of S along interfaces of Rh (fcc), in which the liner or cap changes"], "method": "Plane-wave PAW r²SCAN, at a cutoff of 450 eV, with no spin–orbit coupling, zero-point energy, tunnelling or entropy. The periodic cell has 156 sites and one defect, 9.3 Å from its images. Its size is fixed, as are the atoms at its second interface, 15.2 Å away through the Rh and 10.2 Å on the other side. The perfect crystal's cell has 108 sites, and meshes that are about as dense. A learned potential proposed the defect's forms and the hops between them, some of several atoms at once, from 4.5 Å into the Rh, where heights are negative, to 1.0 Å beyond the interface. The guest wasn't tried on the sites of the SiC or inside that, where it may lie lower. An optimiser of ours then relaxed on r²SCAN's forces the forms that might be lowest, and the forms and saddles of the lowest routes, aiming at 0.03 eV/Å, on 6 k-points and with a Gaussian smearing of 0.25 eV. Those runs had no spin. It passed by those of the host's hops that the potential, corrected by the case's DFT results, put about 0.3 eV or more under their route's top. Hops in which atoms pass from site to site in a ring round the cell were left out. Each relaxed hop was traced from end to end, in steps that move no atom by more than about 1 Å, so a short one may have no points but its ends and its top. No frequencies were calculated. Each energy is a single point on 33 k-points, with a search for lower electronic states, extrapolated from a smearing of 0.15 eV. There the program solves a few k-points and interpolates to the rest, and the search's trials take a coarser mesh. The other methods are such single points on r²SCAN's deciding structures, on 33 k-points, scaled to their own volume of Rh: PBEsol (390 eV, lengths × 0.9943) and RPBE (390 eV, lengths × 1.0142). Lengths, charges and moments are r²SCAN's. A route is a chain of hops that carries S on without end, at least partly along the named direction, and its migration barrier is its highest point over that defect's lowest form. A guest and its vacancy or extra atom travel together, within about half the cell's width, so routes on which they part are left out. Each activation energy counts from the lowest state in its own cell, so where the interface binds the mover it can have a higher one than the crystal and still carry more. An activation energy adds the cost of forming that defect from the lowest state of S in the same cell, with the host's atoms taken from or given to the perfect crystal.", "known_errors": "In random cases without a gap, a second search, twice as hard and on another potential, changed the easiest direction's value by 0.03 eV on average (2% of the mean value), and by over 0.1 eV in 4 of 32, and the other direction's by 0.02 eV on average (1% of the mean value), and by over 0.1 eV in 3 of 32. In tests, mostly of metals' grain boundaries, a new search in a cell of about twice the area changed the easiest direction's value by 0.15 eV on average (8% of the mean value), and by over 0.1 eV in 7 of 12, and the other direction's by 0.13 eV on average (6% of the mean value), and by over 0.1 eV in 3 of 11. One ordered boundary or interface at 0 K isn't a real one, which is more disordered and has many routes.", "lab_check": "This sort missed its lab check, of activation energies along wires' interfaces. Differences between liners or caps were off by 0.39 eV, or 128% of their measured size. Real liners and caps are often amorphous, and ours are crystals.", "clean_interface": {"method": "r²SCAN", "surface_cells_of_wire_and_partner": [4, 3], "angle_between_their_shortest_lattice_vectors_deg": 30.0, "wire_strain_percent": 0, "partner_principal_strains_percent": [0.7, 0.7], "wire_thickness_A": 15.2, "partner_thickness_A": 10.2, "wire_atoms_in_a_full_layer": 12, "wire_atoms_added_at_the_interface": 0, "wires_outer_layers": [{"atoms": 12, "spacing_from_the_partners_first_layer_A": 2.18}], "pairs_across_the_interface": {"Rh-C": {"shortest_A": 2.6, "within_2.62_A": {"pairs_per_nm2": 4.0, "mean_A": 2.6}}, "Rh-Si": {"shortest_A": 2.37, "within_3.04_A": {"pairs_per_nm2": 24.0, "mean_A": 2.56}}}, "work_of_separation_J_m2": 4.39, "work_of_parting_one_layer_within_the_wire_J_m2": 3.78, "found_by": "learned potentials' searches over translations and the number of the wire's atoms, with the lowest forms relaxed in r²SCAN. The orientation and termination were chosen, and the interface was kept sharp."}, "in_the_perfect_crystal": [{"defect": "S on a site", "searched": {"PET-MAD": {"starts": 5, "forms": 1}, "r²SCAN": {"forms": 1}}, "forms": [{"form": "A", "S": {"neighbours_A": {"Rh": [2.33, 2.34, 2.34, 2.34]}, "next_atom_beyond_those_A": 2.76, "Voronoi_volume_A3": 13.6, "from_the_nearest_Rh_site_A": 0.58, "Bader_charge_e": -0.33}, "over_the_lowest_form_eV": {"r²SCAN": 0.0}}], "lowest_form_over_the_lowest_state_of_S_here_eV": {"r²SCAN": 0.0, "PBEsol": 0.0, "RPBE": 0.0}}, {"defect": "S in place of Rh, with one Rh vacancy", "searched": {"PET-MAD": {"starts": 20, "forms": 13, "paths": 156}, "r²SCAN": {"forms": 2, "paths": 8, "further_tops_looked_at": 1}}, "forms": [{"form": "A", "S": {"neighbours_A": {"Rh": [2.31, 2.31, 2.32, 2.32]}, "next_atom_beyond_those_A": 2.85, "Voronoi_volume_A3": 15.9, "from_the_nearest_Rh_site_A": 0.9, "Bader_charge_e": -0.32}, "emptiest_Rh_site_before_it_was_emptied": {"neighbours_A": {"Rh": [2.69, 2.69, 2.69, 2.69, 2.69, 2.69, 2.69, 2.69, 2.69, 2.69, 2.69, 2.69]}, "next_atom_beyond_those_A": 3.8, "Voronoi_volume_A3": 13.7}, "nearest_atom_to_that_site_now_A": 1.79, "S_to_that_A": 1.79, "over_the_lowest_form_eV": {"r²SCAN": 0.0}}, {"form": "B", "S": {"neighbours_A": {"Rh": [2.29, 2.29, 2.42, 2.43]}, "next_atom_beyond_those_A": 2.76, "Voronoi_volume_A3": 14.8, "from_the_nearest_Rh_site_A": 0.54, "Bader_charge_e": -0.34}, "emptiest_Rh_site_before_it_was_emptied": {"neighbours_A": {"Rh": [2.69, 2.69, 2.69, 2.69, 2.69, 2.69, 2.69, 2.69, 2.69, 2.69, 2.69, 2.69]}, "next_atom_beyond_those_A": 3.8, "Voronoi_volume_A3": 13.7}, "nearest_atom_to_that_site_now_A": 2.57, "S_to_that_A": 2.57, "over_the_lowest_form_eV": {"r²SCAN": 0.26}}], "lowest_form_over_the_lowest_state_of_S_here_eV": {"r²SCAN": 1.12, "PBEsol": 1.4, "RPBE": 1.11}, "main_hops": [{"hop": 1, "between_forms": ["B", "A"], "atoms_that_move_A": [["S", 1.7]], "S_at_the_top": {"neighbours_A": {"Rh": [2.27, 2.32, 2.45, 2.57, 2.66, 2.81, 2.86]}, "next_atom_beyond_those_A": 2.94, "Voronoi_volume_A3": 15.0, "Bader_charge_e": -0.35}, "top_over_its_two_ends_eV": {"r²SCAN": [0.01, 0.26]}, "top_over_the_lowest_form_eV": {"r²SCAN": 0.26}}, {"hop": 2, "between_forms": ["B", "A"], "atoms_that_move_A": [["Rh", 2.61]], "Rh_at_the_top": {"neighbours_A": {"S": [2.23], "Rh": [2.47, 2.56, 2.64, 2.64, 2.85]}, "next_atom_beyond_those_A": 3.08, "Voronoi_volume_A3": 17.2, "Bader_charge_e": 0.13}, "top_over_its_two_ends_eV": {"r²SCAN": [0.79, 1.05]}, "top_over_the_lowest_form_eV": {"r²SCAN": 1.05}}], "lowest_route_in_any_direction": {"hops_in_a_repeat": 6, "repeat_A": 2.69, "highest_hop": 2, "migration_barrier_eV": {"r²SCAN": 1.05, "PBEsol": 1.11, "RPBE": 0.96}}}, {"defect": "S as an interstitial, or on a site beside an interstitial Rh atom", "searched": {"PET-MAD": {"starts": 45, "forms": 3, "paths": 24}, "r²SCAN": {"forms": 2, "paths": 1}}, "forms": [{"form": "A", "S": {"neighbours_A": {"Rh": [2.13, 2.13, 2.13, 2.13, 2.13, 2.13]}, "next_atom_beyond_those_A": 3.34, "Voronoi_volume_A3": 9.7, "from_the_nearest_Rh_site_A": 1.9, "Bader_charge_e": -0.2}, "over_the_lowest_form_eV": {"r²SCAN": 0.0}}, {"form": "B", "S": {"neighbours_A": {"Rh": [2.04, 2.04, 2.04, 2.04]}, "next_atom_beyond_those_A": 3.17, "Voronoi_volume_A3": 11.7, "from_the_nearest_Rh_site_A": 1.64, "Bader_charge_e": -0.05}, "over_the_lowest_form_eV": {"r²SCAN": 1.39}}], "lowest_form_over_the_lowest_state_of_S_here_eV": {"r²SCAN": 0.86, "PBEsol": 1.03, "RPBE": 0.73}, "main_hops": [{"hop": 1, "between_forms": ["B", "A"], "atoms_that_move_A": [["S", 1.64]], "S_at_the_top": {"neighbours_A": {"Rh": [2.01, 2.01, 2.02, 2.27]}, "next_atom_beyond_those_A": 2.67, "Voronoi_volume_A3": 10.9, "Bader_charge_e": -0.14}, "top_over_its_two_ends_eV": {"r²SCAN": [0.48, 1.87]}, "top_over_the_lowest_form_eV": {"r²SCAN": 1.87}}], "lowest_route_in_any_direction": {"hops_in_a_repeat": 2, "repeat_A": 2.69, "highest_hop": 1, "migration_barrier_eV": {"r²SCAN": 1.87, "PBEsol": 1.97, "RPBE": 1.74}}}], "at_the_interface": [{"defect": "S on a site", "searched": {"PET-MAD": {"starts": 20, "forms": 6}, "r²SCAN": {"forms": 4}}, "forms": [{"form": "A", "S": {"height_A": -2.57, "neighbours_A": {"Rh": [2.24, 2.3, 2.33, 2.36, 2.39]}, "next_atom_beyond_those_A": 2.8, "Voronoi_volume_A3": 13.8, "from_the_nearest_Rh_site_A": 0.88, "Bader_charge_e": -0.33}, "over_the_lowest_form_eV": {"r²SCAN": 0.0}}, {"form": "B", "S": {"height_A": -1.59, "neighbours_A": {"Rh": [2.36, 2.37, 2.37, 2.56, 2.56, 2.59, 2.79, 2.82, 2.82]}, "next_atom_beyond_those_A": 3.26, "Voronoi_volume_A3": 13.9, "from_the_nearest_Rh_site_A": 0.63, "Bader_charge_e": -0.38}, "over_the_lowest_form_eV": {"r²SCAN": 0.07}}], "lowest_form_over_the_lowest_state_of_S_here_eV": {"r²SCAN": 0.0, "PBEsol": 0.0, "RPBE": 0.0}}, {"defect": "S in place of Rh, with one Rh vacancy", "searched": {"PET-MAD": {"starts": 96, "forms": 78, "paths": 562}, "r²SCAN": {"forms": 11, "paths": 7, "further_tops_looked_at": 6}}, "forms": [{"form": "A", "S": {"height_A": -0.98, "neighbours_A": {"Si": [2.2], "Rh": [2.36, 2.4, 2.49]}, "next_atom_beyond_those_A": 2.95, "Voronoi_volume_A3": 17.1, "from_the_nearest_Rh_site_A": 0.76, "Bader_charge_e": -0.85}, "emptiest_Rh_site_before_it_was_emptied": {"height_A": -0.96, "neighbours_A": {"C": [2.6], "Rh": [2.67, 2.67, 2.67, 2.71, 2.71, 2.71, 2.79, 2.79, 2.79], "Si": [2.76, 2.76, 2.76]}, "next_atom_beyond_those_A": 3.9, "Voronoi_volume_A3": 14.1}, "nearest_atom_to_that_site_now_A": 1.92, "S_to_that_A": 1.92, "over_the_lowest_form_eV": {"r²SCAN": 0.0}}, {"form": "B", "S": {"height_A": -1.46, "neighbours_A": {"Rh": [2.25, 2.33, 2.38, 2.52, 2.59]}, "next_atom_beyond_those_A": 3.01, "Voronoi_volume_A3": 15.8, "from_the_nearest_Rh_site_A": 0.65, "Bader_charge_e": -0.4}, "emptiest_Rh_site_before_it_was_emptied": {"height_A": -0.96, "neighbours_A": {"C": [2.6], "Rh": [2.67, 2.67, 2.67, 2.71, 2.71, 2.71, 2.79, 2.79, 2.79], "Si": [2.76, 2.76, 2.76]}, "next_atom_beyond_those_A": 3.9, "Voronoi_volume_A3": 14.1}, "nearest_atom_to_that_site_now_A": 2.2, "S_to_that_A": 2.2, "over_the_lowest_form_eV": {"r²SCAN": 0.05}}, {"form": "C", "S": {"height_A": -1.55, "neighbours_A": {"Rh": [2.24, 2.34, 2.36, 2.46, 2.51]}, "next_atom_beyond_those_A": 3.01, "Voronoi_volume_A3": 15.5, "from_the_nearest_Rh_site_A": 0.67, "Bader_charge_e": -0.35}, "emptiest_Rh_site_before_it_was_emptied": {"height_A": -1.13, "neighbours_A": {"Si": [2.37], "Rh": [2.65, 2.67, 2.68, 2.68, 2.68, 2.69, 2.69, 2.69, 2.71]}, "next_atom_beyond_those_A": 3.26, "Voronoi_volume_A3": 14.1}, "nearest_atom_to_that_site_now_A": 2.39, "S_to_that_A": 2.42, "over_the_lowest_form_eV": {"r²SCAN": 0.21}}, {"form": "D", "S": {"height_A": -1.4, "neighbours_A": {"Rh": [2.23, 2.28, 2.36, 2.37]}, "next_atom_beyond_those_A": 2.81, "Voronoi_volume_A3": 15.4, "from_the_nearest_Rh_site_A": 0.79, "Bader_charge_e": -0.37}, "emptiest_Rh_site_before_it_was_emptied": {"height_A": -1.13, "neighbours_A": {"Si": [2.37], "Rh": [2.65, 2.67, 2.68, 2.68, 2.68, 2.69, 2.69, 2.69, 2.71]}, "next_atom_beyond_those_A": 3.26, "Voronoi_volume_A3": 14.1}, "nearest_atom_to_that_site_now_A": 2.01, "S_to_that_A": 2.01, "over_the_lowest_form_eV": {"r²SCAN": 0.28}}, {"form": "E", "S": {"height_A": -1.5, "neighbours_A": {"Rh": [2.25, 2.38, 2.42, 2.43, 2.55]}, "next_atom_beyond_those_A": 2.83, "Voronoi_volume_A3": 15.3, "from_the_nearest_Rh_site_A": 0.46, "Bader_charge_e": -0.42}, "emptiest_Rh_site_before_it_was_emptied": {"height_A": -1.13, "neighbours_A": {"Si": [2.37], "Rh": [2.65, 2.67, 2.68, 2.68, 2.68, 2.69, 2.69, 2.69, 2.71]}, "next_atom_beyond_those_A": 3.26, "Voronoi_volume_A3": 14.1}, "nearest_atom_to_that_site_now_A": 2.36, "S_to_that_A": 2.46, "over_the_lowest_form_eV": {"r²SCAN": 0.36}}, {"form": "F", "S": {"height_A": -1.55, "neighbours_A": {"Rh": [2.32, 2.37, 2.4, 2.41, 2.44, 2.52, 2.75]}, "next_atom_beyond_those_A": 2.96, "Voronoi_volume_A3": 13.7, "from_the_nearest_Rh_site_A": 0.59, "Bader_charge_e": -0.4}, "emptiest_Rh_site_before_it_was_emptied": {"height_A": -1.13, "neighbours_A": {"Si": [2.37], "Rh": [2.65, 2.67, 2.68, 2.68, 2.68, 2.69, 2.69, 2.69, 2.71]}, "next_atom_beyond_those_A": 3.26, "Voronoi_volume_A3": 14.1}, "nearest_atom_to_that_site_now_A": 1.71, "S_to_that_A": 2.72, "host_atoms_well_off_their_sites": 1, "over_the_lowest_form_eV": {"r²SCAN": 0.71}}], "lowest_form_over_the_lowest_state_of_S_here_eV": {"r²SCAN": 0.85, "PBEsol": 1.08, "RPBE": 0.85}, "main_hops": [{"hop": 1, "between_forms": ["D", "E"], "atoms_that_move_A": [["S", 1.73]], "S_at_the_top": {"height_A": -1.49, "neighbours_A": {"Rh": [2.18, 2.23, 2.29, 2.37]}, "next_atom_beyond_those_A": 2.78, "Voronoi_volume_A3": 15.9, "Bader_charge_e": -0.34}, "top_over_its_two_ends_eV": {"r²SCAN": [0.14, 0.06]}, "top_over_the_lowest_form_eV": {"r²SCAN": 0.42}}, {"hop": 2, "between_forms": ["F", "C"], "atoms_that_move_A": [["Rh", 1.65]], "Rh_at_the_top": {"height_A": -0.85, "neighbours_A": {"Si": [2.26], "S": [2.35], "Rh": [2.6, 2.61], "C": [2.68]}, "next_atom_beyond_those_A": 2.99, "Voronoi_volume_A3": 17.3, "Bader_charge_e": -0.34}, "top_over_its_two_ends_eV": {"r²SCAN": [0.27, 0.77]}, "top_over_the_lowest_form_eV": {"r²SCAN": 0.98}}], "lowest_route_along_[-101]": {"hops_in_a_repeat": 11, "repeat_A": {"[-101]": 2.69, "[1-21]": 4.65}, "highest_hop": 2, "migration_barrier_eV": {"r²SCAN": 0.98, "PBEsol": 0.99, "RPBE": 0.92}}, "lowest_route_along_[1-21]": {"hops_in_a_repeat": 11, "repeat_A": {"[-101]": 2.69, "[1-21]": 4.65}, "highest_hop": 2, "migration_barrier_eV": {"r²SCAN": 0.98, "PBEsol": 0.99, "RPBE": 0.92}}}, {"defect": "S as an interstitial, or on a site beside an interstitial Rh atom", "searched": {"PET-MAD": {"starts": 136, "forms": 22, "paths": 216}, "r²SCAN": {"forms": 2, "paths": 2, "further_tops_looked_at": 2}}, "forms": [{"form": "A", "S": {"height_A": -2.12, "neighbours_A": {"Rh": [2.11, 2.14, 2.14, 2.16, 2.2, 2.28]}, "next_atom_beyond_those_A": 3.1, "Voronoi_volume_A3": 10.3, "from_the_nearest_Rh_site_A": 1.75, "Bader_charge_e": -0.25}, "over_the_lowest_form_eV": {"r²SCAN": 0.0}}], "lowest_form_over_the_lowest_state_of_S_here_eV": {"r²SCAN": 0.65, "PBEsol": 0.78, "RPBE": 0.49}, "main_hops": [{"hop": 1, "between_forms": ["A", "A"], "atoms_that_move_A": [["S", 3.1]], "S_at_the_top": {"height_A": -2.1, "neighbours_A": {"Rh": [2.05, 2.07, 2.2, 2.21, 2.45, 2.49]}, "next_atom_beyond_those_A": 2.98, "Voronoi_volume_A3": 11.0, "Bader_charge_e": -0.27}, "top_over_its_two_ends_eV": {"r²SCAN": [1.36, 1.36]}, "top_over_the_lowest_form_eV": {"r²SCAN": 1.36}}], "lowest_route_along_[-101]": {"hops_in_a_repeat": 3, "repeat_A": {"[-101]": 5.38, "[1-21]": 0.0}, "highest_hop": 1, "migration_barrier_eV": {"r²SCAN": 1.36, "PBEsol": 1.31, "RPBE": 1.26}}, "lowest_route_along_[1-21]": {"hops_in_a_repeat": 3, "repeat_A": {"[-101]": 2.69, "[1-21]": 4.65}, "highest_hop": 1, "migration_barrier_eV": {"r²SCAN": 1.36, "PBEsol": 1.31, "RPBE": 1.26}}}], "result": {"in the perfect crystal": {"carried_in_r²SCAN_by": "S in place of Rh, with one Rh vacancy", "activation_energy_eV": {"r²SCAN": 2.17, "PBEsol": 2.51, "RPBE": 2.08}}, "along [-101]": {"carried_in_r²SCAN_by": "S in place of Rh, with one Rh vacancy", "activation_energy_eV": {"r²SCAN": 1.83, "PBEsol": 2.08, "RPBE": 1.75}}, "along [1-21]": {"carried_in_r²SCAN_by": "S in place of Rh, with one Rh vacancy", "activation_energy_eV": {"r²SCAN": 1.83, "PBEsol": 2.08, "RPBE": 1.75}}, "segregation_energy_eV_negative_if_bound": {"r²SCAN": -0.72, "PBEsol": -0.61, "RPBE": -0.63}, "easiest_top_over_the_lowest_state_in_the_perfect_crystal_eV": {"r²SCAN": 1.1, "PBEsol": 1.47, "RPBE": 1.11}, "easiest_direction_less_the_perfect_crystal_eV": {"r²SCAN": -0.34, "PBEsol": -0.43, "RPBE": -0.33}, "agreement": "The methods agree on the sign. In r²SCAN, PBEsol and RPBE the activation energy is lower along the interface. They span 0.10 eV, or 23% of the largest.", "with_the_segregation_energy_counted": {"about": "That difference plus the segregation energy is the change in the activation energy of the flux of S, while it's dilute and in equilibrium with the perfect crystal. A strongly bound one soon fills its sites, and then gains less.", "easiest_direction_less_the_perfect_crystal_eV": {"r²SCAN": -1.07, "PBEsol": -1.04, "RPBE": -0.96}, "agreement": "The methods agree on the sign. In r²SCAN, PBEsol and RPBE that flux has a lower activation energy along the interface. They span 0.11 eV, or 10% of the largest."}, "log10_rates": {"about": "The common logarithm of (kT/h) exp(−E/kT), per second, with that activation energy as E. The prefactor is assumed, and entropies and correlation are left out, so it may be off by a few powers of ten.", "at_100_C": {"easiest direction": {"r²SCAN": -11.8, "PBEsol": -15.2, "RPBE": -10.7, "spread": 4.5}, "perfect crystal": {"r²SCAN": -16.4, "PBEsol": -21.0, "RPBE": -15.2, "spread": 5.8}}, "at_400_C": {"easiest direction": {"r²SCAN": -0.6, "PBEsol": -2.4, "RPBE": 0.0, "spread": 2.4}, "perfect crystal": {"r²SCAN": -3.1, "PBEsol": -5.6, "RPBE": -2.4, "spread": 3.2}}}}, "structures": {"of": "S in place of Rh, with one Rh vacancy, at the interface, relaxed in r²SCAN", "cell_A": [[8.0618, 4.6545, 0.0], [-8.0618, 4.6545, 0.0], [0.0, 0.0, 25.4217]], "interface_at_z_A": 12.71, "symbols": "Si Si Si C C C Si Si Si C C C Si Si Si C C C Rh Rh Rh Rh Rh Rh Rh Rh Rh Rh Rh Rh Si Si Si C C C Si Si Si C C C Si Si Si C C C Si Si Si C C C Si Si Si C C C Si Si Si C C C Si Si Si C C C Si Si Si C C C Si Si Si C C C Rh Rh Rh Rh Rh Rh Rh Rh Rh Rh Rh Rh Rh Rh Rh Rh Rh Rh Rh Rh Rh Rh Rh Rh Rh Rh Rh Rh Rh Rh Rh Rh Rh Rh Rh Rh Rh Rh Rh Rh Rh Rh Rh Rh Rh Rh Rh Rh Rh Rh Rh Rh Rh Rh Rh Rh Rh Rh Rh Rh Rh Rh Rh Rh Rh Rh Rh Rh Rh Rh S", "lowest_form_A": [[2.69, 1.55, 21.38], [2.68, 4.65, 21.38], [-0.0, 3.11, 21.38], [3.58, 3.1, 22.02], [0.89, 1.55, 22.0], [0.89, 4.65, 21.87], [-0.0, 6.2, 21.38], [-0.01, 9.3, 21.38], [-2.69, 7.76, 21.38], [0.89, 7.76, 22.02], [-1.8, 6.2, 22.0], [-1.8, 9.31, 21.87], [5.37, 6.2, 21.38], [5.37, 9.3, 21.38], [2.68, 7.76, 21.38], [6.27, 7.76, 22.02], [3.58, 6.2, 22.0], [3.58, 9.31, 21.87], [0.89, 4.65, 23.93], [2.23, 2.31, 23.86], [-0.44, 2.33, 23.86], [0.88, 0.01, 23.86], [-1.8, 9.31, 23.93], [-0.46, 6.97, 23.86], [-3.12, 6.98, 23.86], [-1.8, 4.66, 23.86], [3.58, 9.31, 23.93], [4.92, 6.97, 23.86], [2.25, 6.98, 23.86], [3.57, 4.66, 23.86], [2.67, 1.55, 13.93], [-2.66, 4.65, 13.79], [-0.06, 3.07, 13.8], [3.56, 3.1, 14.48], [0.89, 1.56, 14.48], [0.88, 4.66, 14.34], [0.89, 4.66, 16.31], [3.58, 3.1, 16.36], [0.88, 1.55, 16.36], [4.46, 1.54, 16.97], [-0.89, 4.66, 16.96], [1.78, 3.11, 16.96], [1.78, 3.11, 18.86], [4.47, 1.54, 18.86], [-0.89, 4.65, 18.86], [-2.68, 4.65, 19.48], [-0.02, 3.09, 19.47], [2.67, 1.56, 19.48], [-0.05, 6.26, 13.8], [-5.33, 9.33, 13.8], [-2.73, 7.7, 13.77], [0.89, 7.76, 14.5], [-1.81, 6.21, 14.49], [-1.81, 9.31, 14.34], [-1.8, 9.3, 16.31], [0.89, 7.76, 16.36], [-1.8, 6.21, 16.36], [1.78, 6.2, 16.96], [-3.58, 9.31, 16.96], [-0.91, 7.77, 16.96], [-0.91, 7.76, 18.86], [1.78, 6.2, 18.86], [-3.58, 9.31, 18.86], [-5.37, 9.31, 19.47], [-2.7, 7.74, 19.48], [-0.01, 6.22, 19.47], [5.33, 6.26, 13.81], [0.04, 9.3, 13.78], [2.66, 7.72, 13.8], [6.25, 7.76, 14.51], [3.57, 6.21, 14.51], [3.58, 9.29, 14.4], [3.58, 9.3, 16.33], [6.26, 7.76, 16.37], [3.57, 6.21, 16.37], [7.15, 6.19, 16.96], [1.79, 9.31, 16.97], [4.47, 7.76, 16.98], [4.47, 7.76, 18.87], [7.16, 6.2, 18.86], [1.79, 9.31, 18.86], [0.01, 9.31, 19.48], [2.67, 7.74, 19.48], [5.36, 6.22, 19.48], [2.25, 3.88, 0.66], [3.58, 1.56, 0.66], [0.9, 1.55, 0.6], [-0.46, 3.87, 0.66], [3.58, 3.1, 2.86], [4.93, 0.78, 2.82], [2.24, 0.78, 2.83], [0.9, 3.1, 2.83], [-0.44, 2.32, 5.04], [-1.78, 4.66, 5.04], [0.9, 4.66, 5.03], [2.24, 2.33, 5.03], [0.9, 1.56, 7.24], [-0.44, 3.89, 7.23], [2.24, 3.87, 7.22], [3.6, 1.55, 7.21], [2.29, 0.8, 9.42], [0.9, 3.12, 9.44], [3.59, 3.12, 9.37], [4.93, 0.75, 9.39], [0.87, 4.7, 11.73], [-0.44, 2.36, 11.58], [-1.87, 4.63, 11.57], [-0.44, 8.53, 0.66], [0.89, 6.22, 0.66], [-1.79, 6.21, 0.6], [-3.15, 8.52, 0.66], [0.9, 7.76, 2.86], [2.24, 5.43, 2.83], [-0.45, 5.43, 2.83], [-1.79, 7.76, 2.83], [-3.13, 6.98, 5.02], [-4.48, 9.32, 5.04], [-1.79, 9.31, 5.04], [-0.45, 6.98, 5.04], [-1.78, 6.22, 7.23], [-3.13, 8.54, 7.22], [-0.44, 8.54, 7.22], [0.91, 6.2, 7.22], [-0.43, 5.44, 9.43], [-1.79, 7.78, 9.42], [0.92, 7.75, 9.39], [2.24, 5.42, 9.43], [-1.8, 9.28, 11.76], [-0.45, 6.98, 11.59], [-3.18, 6.93, 11.55], [-4.52, 9.34, 11.59], [4.94, 8.53, 0.66], [6.27, 6.22, 0.66], [3.58, 6.21, 0.6], [2.23, 8.52, 0.66], [6.27, 7.76, 2.86], [7.62, 5.43, 2.83], [4.93, 5.43, 2.83], [3.58, 7.76, 2.83], [2.24, 6.98, 5.04], [0.9, 9.31, 5.03], [3.59, 9.31, 5.03], [4.93, 6.98, 5.03], [3.59, 6.2, 7.23], [2.24, 8.55, 7.23], [4.92, 8.53, 7.21], [6.29, 6.21, 7.22], [4.96, 5.43, 9.42], [3.59, 7.78, 9.41], [6.27, 7.77, 9.39], [7.62, 5.43, 9.44], [4.94, 6.96, 11.59], [2.29, 7.05, 11.57], [0.91, 9.28, 11.58], [2.61, 1.66, 11.73]], "top_of_the_easiest_route_A": [[2.69, 1.55, 21.38], [2.68, 4.65, 21.38], [-0.0, 3.11, 21.38], [3.58, 3.1, 22.02], [0.89, 1.55, 22.0], [0.89, 4.65, 21.87], [0.0, 6.2, 21.38], [-0.01, 9.3, 21.38], [-2.69, 7.76, 21.38], [0.89, 7.76, 22.02], [-1.8, 6.2, 22.0], [-1.8, 9.31, 21.87], [5.37, 6.2, 21.38], [5.37, 9.3, 21.38], [2.68, 7.76, 21.38], [6.27, 7.76, 22.02], [3.58, 6.2, 22.0], [3.58, 9.31, 21.87], [0.89, 4.65, 23.93], [2.23, 2.31, 23.86], [-0.44, 2.33, 23.86], [0.88, 0.01, 23.86], [-1.8, 9.31, 23.93], [-0.46, 6.97, 23.86], [-3.12, 6.98, 23.86], [-1.8, 4.66, 23.86], [3.58, 9.31, 23.93], [4.92, 6.97, 23.86], [2.25, 6.98, 23.86], [3.57, 4.66, 23.86], [2.69, 1.57, 13.74], [-2.64, 4.69, 13.8], [-0.05, 3.19, 13.9], [3.55, 3.1, 14.45], [0.89, 1.59, 14.38], [0.89, 4.72, 14.44], [0.89, 4.7, 16.35], [3.57, 3.11, 16.34], [0.89, 1.59, 16.32], [4.46, 1.56, 16.97], [-0.9, 4.68, 16.98], [1.77, 3.13, 16.95], [1.78, 3.12, 18.86], [4.46, 1.56, 18.86], [-0.9, 4.67, 18.87], [-2.68, 4.66, 19.48], [-0.02, 3.1, 19.47], [2.67, 1.58, 19.47], [-0.04, 6.29, 13.87], [-5.34, 9.35, 13.86], [-2.73, 7.73, 13.78], [0.89, 7.8, 14.52], [-1.81, 6.24, 14.52], [-1.81, 9.33, 14.34], [-1.8, 9.32, 16.3], [0.89, 7.78, 16.38], [-1.81, 6.23, 16.38], [1.78, 6.23, 16.99], [-3.58, 9.32, 16.95], [-0.91, 7.79, 16.97], [-0.91, 7.78, 18.86], [1.78, 6.22, 18.87], [-3.58, 9.31, 18.86], [-5.37, 9.32, 19.47], [-2.7, 7.75, 19.47], [-0.01, 6.23, 19.48], [5.33, 6.28, 13.81], [0.02, 9.31, 13.77], [2.65, 7.72, 13.81], [6.26, 7.78, 14.51], [3.58, 6.23, 14.53], [3.59, 9.3, 14.37], [3.58, 9.33, 16.31], [6.26, 7.78, 16.38], [3.57, 6.23, 16.38], [7.16, 6.21, 16.94], [1.79, 9.35, 16.94], [4.46, 7.79, 16.98], [4.47, 7.78, 18.87], [7.16, 6.21, 18.85], [1.79, 9.33, 18.86], [0.01, 9.32, 19.47], [2.67, 7.76, 19.47], [5.36, 6.22, 19.46], [2.25, 3.86, 0.66], [3.58, 1.55, 0.66], [0.9, 1.54, 0.59], [-0.46, 3.86, 0.66], [3.58, 3.08, 2.86], [4.93, 0.76, 2.83], [2.24, 0.76, 2.82], [0.9, 3.08, 2.82], [-0.45, 2.29, 5.03], [-1.78, 4.63, 5.03], [0.9, 4.62, 5.02], [2.24, 2.3, 5.03], [0.9, 1.5, 7.22], [-0.45, 3.84, 7.2], [2.25, 3.82, 7.2], [3.58, 1.5, 7.24], [2.26, 0.74, 9.5], [0.9, 3.04, 9.36], [3.6, 3.03, 9.42], [4.9, 0.72, 9.44], [0.52, 2.43, 11.86], [-1.84, 4.52, 11.6], [-0.44, 8.52, 0.66], [0.89, 6.21, 0.66], [-1.79, 6.2, 0.6], [-3.15, 8.51, 0.66], [0.9, 7.74, 2.86], [2.24, 5.41, 2.83], [-0.45, 5.41, 2.82], [-1.79, 7.74, 2.82], [-3.13, 6.95, 5.03], [-4.47, 9.28, 5.03], [-1.79, 9.28, 5.04], [-0.45, 6.96, 5.04], [-1.8, 6.18, 7.22], [-3.13, 8.5, 7.24], [-0.45, 8.5, 7.24], [0.91, 6.16, 7.19], [-0.47, 5.35, 9.36], [-1.76, 7.72, 9.45], [0.91, 7.7, 9.37], [2.27, 5.39, 9.35], [-1.81, 9.26, 11.74], [-0.3, 6.73, 11.61], [-3.07, 6.94, 11.58], [-4.7, 9.21, 11.62], [4.94, 8.52, 0.66], [6.26, 6.21, 0.66], [3.58, 6.2, 0.6], [2.23, 8.51, 0.66], [6.27, 7.74, 2.86], [7.62, 5.41, 2.82], [4.93, 5.41, 2.82], [3.58, 7.74, 2.82], [2.24, 6.96, 5.03], [0.9, 9.28, 5.02], [3.59, 9.28, 5.04], [4.93, 6.96, 5.02], [3.6, 6.17, 7.21], [2.24, 8.51, 7.22], [4.93, 8.49, 7.22], [6.29, 6.16, 7.23], [4.95, 5.36, 9.44], [3.6, 7.74, 9.39], [6.27, 7.68, 9.4], [7.62, 5.39, 9.47], [3.47, 9.49, 11.91], [4.94, 6.88, 11.58], [2.34, 7.04, 11.58], [0.85, 9.16, 11.58], [1.0, 4.63, 11.19]]}, "run_times": ["search for forms and paths on the learned potential PET-MAD, 27 runs (107 to 157 atoms): 2 to 1,666 s each on 8 vCPUs (AMD EPYC, Intel Xeon).", "search for forms and paths on the learned potential PET-MAD, 2 runs (155 to 157 atoms): 2,217 to 3,532 s each on 16 vCPUs (Intel Xeon).", "r²SCAN relaxations of forms, paths and saddles in the DFT code, 44 runs (107 to 157 atoms): 236 to 6,596 s each on 8 vCPUs (AMD EPYC, Intel Xeon).", "r²SCAN single point, with a search for lower electronic states, in the DFT code, 16 runs (107 to 157 atoms): 33 to 62 s each on one H100.", "PBEsol stresses of the perfect crystal, for its lattice, in the DFT code (1 atoms): 6 s on 16 vCPUs (AMD EPYC).", "PBEsol single point, with a search for lower electronic states, in the DFT code, 9 runs (108 to 157 atoms): 20 to 32 s each on one H100.", "RPBE stresses of the perfect crystal, for its lattice, in the DFT code (1 atoms): 5 s on 16 vCPUs (AMD EPYC).", "RPBE single point, with a search for lower electronic states, in the DFT code, 9 runs (108 to 157 atoms): 22 to 48 s each on one H100.", "r²SCAN single point, with a search for lower electronic states, in the DFT code, 2 runs (108 to 156 atoms): 39 to 46 s each on one H200.", "PBEsol single point, with a search for lower electronic states, in the DFT code, 2 runs (108 to 156 atoms): 25 to 31 s each on one H200.", "RPBE single point, with a search for lower electronic states, in the DFT code, 2 runs (108 to 156 atoms): 25 to 37 s each on one H200.", "r²SCAN single point, with a search for lower electronic states, in the DFT code, 4 runs (108 to 109 atoms): 283 to 557 s each on 16 vCPUs (AMD EPYC, Intel Xeon).", "PBEsol single point, with a search for lower electronic states, in the DFT code, 2 runs (107 atoms): 320 to 357 s each on 8 vCPUs (AMD EPYC).", "RPBE single point, with a search for lower electronic states, in the DFT code, 2 runs (107 atoms): 248 to 434 s each on 8 vCPUs (AMD EPYC, AMD EPYC 9755)."]}